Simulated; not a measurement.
{"material": "Pmc2₁ AlGaN₂(100) [wurtzite (11-20)] on P-3m1 Sm₂O₂S(01-11)", "family": "junctions of semiconductors and insulators", "design": {"substrate": "Sm2O2S", "film": "AlGaN2", "fit": 1}, "method": "One abrupt interface between two stoichiometric slabs in vacuum, at 0 K, with the film strained to the substrate. Indices are on the axes of each space group's standard setting. Each crystal was relaxed beforehand in r²SCAN+rVV10 in VASP. The learned potential PET-MAD ranked its faces and endings, and with D3 chose the arrangement, and but for magnetic metals and some other magnets set the film's thinning and inner displacements and each slab's far face, which DFT holds as they are. r²SCAN+rVV10 in our DFT code (PAW, 480 eV, dipole correction) relaxed up to 6 Å on each side of the interface, and the same atoms of each slab alone, for up to three pairs of endings. The values are those of the pair with the highest work of separation less the cost of its two cuts, which is the potential's less what the bare slabs gain in DFT. Band edges are those of the unstrained bulk crystals in HSE06, plus any spin–orbit shift from r²SCAN in VASP, lined up by the atoms' potentials in each slab's middle, and followed to the interface along any field there.", "check_against_measurements": {"summary": "The valence offsets were compared with published measurements on 103 pairs, whatever face was measured, and the conduction offsets on 40, many of them derived from measured gaps. They were 0.91 and 0.93 eV off (root mean square). Half of the valence offsets were within 0.38 eV, but 19 missed by over 1 eV, and the worst by 3.9 eV. Sorted afterwards, those with a face that is said to be made neutral by a partly filled plane, or with a warning of a field, did no better than predicting no change, and those with a gap of over 6 eV were about 1.2 eV off. The work and the dipole are unchecked. About a fifth of the library was added after this comparison: most of its magnets, ordered alloys and semimetals, every crystal of over 24 atoms, and those with Pr, Nd or a noble gas.", "properties": {"valence offset": {"bar": "missed, with a mean error in a change of 0.92 eV, against a bar of 0.35 and 1.76 for predicting no change", "least_change_taken_as_resolved": "0.95 eV"}, "conduction offset": {"bar": "missed, with a mean error in a change of 0.70 eV, against a bar of 0.35 and 1.42 for predicting no change", "least_change_taken_as_resolved": "0.95 eV"}}}, "known_limit": "Where our DFT code holds a lanthanide's 4f shell in the core, it uses pslibrary's PAW files with an added f projector. That projector was set by agreement with VASP, so a repeat in VASP isn't wholly independent.", "warnings": ["Under this face, AlGaN₂'s ordered cell has planes with unlike shares of Ga and Al, where a random alloy's are alike. So its bare levels and the values belong to this ordering and ending, and needn't be the alloy's.", "The 4f electrons of Sm are held in the core, as for a trivalent atom, by pslibrary's PAW files with an added f projector that was set by agreement with VASP.", "AlGaN₂ is a small ordered cell, which stands for a crystal whose mixed atoms are usually disordered. Its gap and band edges may differ from a random one's by a few tenths of an eV.", "Nothing tests how far the two crystals would react in time, or whether this interface could be grown. Other faces, endings or oxygen contents can give very different values."], "substrate": {"formula": "Sm2O2S", "space_group": "P-3m1", "lattice_lengths_A": [3.892, 3.892, 6.72], "face": "(01-11)", "cells_in_the_ending": 1, "outer_planes_before_relaxing": "O, SmS at 0.8 Å, Sm at 1.0 Å, O at 1.8 Å", "on_the_relaxed_bare_face": "each element's outermost atom lies at a depth of 0.0 Å for O, 0.6 Å for Sm and 0.6 Å for S", "hse06_gap_eV": 3.93, "r2scan_rvv10_gap_without_spin_orbit_coupling_eV": 3.23, "spin_orbit_coupling_included": true, "bare_ionisation_energy_eV": 5.82, "bare_electron_affinity_eV": 1.89}, "film": {"formula": "AlGaN2", "space_group": "Pmc2_1", "lattice_lengths_A": [3.141, 5.435, 5.088], "face": "(100)", "cells_in_the_ending": 1, "outer_planes_before_relaxing": "Al₂N₂, Ga₂N₂ at 1.6 Å", "on_the_relaxed_bare_face": "each element's outermost atom lies at a depth of 0.0 Å for N, 0.2 Å for Al and 1.4 Å for Ga", "note": "The lattice lengths are the unstrained crystal's, and the bare levels the strained film's.", "hse06_gap_eV": 4.39, "r2scan_rvv10_gap_without_spin_orbit_coupling_eV": 3.55, "spin_orbit_coupling_included": true, "bare_ionisation_energy_eV": 6.78, "bare_electron_affinity_eV": 2.4}, "fit": "3 cells of AlGaN₂(100) on 3 of Sm₂O₂S(01-11), with [01-1] along [1-213], in 87.8 Å² and 234 atoms; the film is strained by +4.5% and +1.2% in the plane and −1.4% along its normal", "values": {"valence_offset_eV": -0.18, "conduction_offset_eV": 0.28, "work_of_separation_J_per_m2": 1.72, "shortest_distance_across_A": 1.8, "interface_dipole_eV": 0.79, "alignment": "straddling (type I), with the lower conduction edge in Sm₂O₂S and the higher valence edge in Sm₂O₂S"}, "standard_errors": {}, "definitions": {"valence_offset_eV": "The film's valence edge less the substrate's.", "conduction_offset_eV": "The film's conduction edge less the substrate's.", "work_of_separation_J_per_m2": "The energy to part the interface into two relaxed slabs, with the film still strained.", "shortest_distance_across_A": "The shortest distance between an atom of the substrate and one of the film.", "interface_dipole_eV": "How far joining raises the film's levels against the substrate's, from where a common vacuum level puts them."}, "search": ["the learned potential PET-MAD, with D3's dispersion, relaxed 32 placings of 2 pairs of endings, and has a work of separation of 1.88 J/m² for this one", "Sm₂O₂S ends, before relaxing and in one cell of its face, in O, SmS at 0.8 Å, Sm at 1.0 Å, O at 1.8 Å", "AlGaN₂ ends, before relaxing and in one cell of its face, in Al₂N₂, Ga₂N₂ at 1.6 Å", "AlGaN₂'s indices are on its ordered cell's axes, and its (100) is the (11-20) face of its parent wurtzite", "the potential has no spin, and was given Y in place of Sm"], "other_endings": ["in the same DFT with AlGaN₂ ending in Ga₂N₂, Al₂N₂ at 1.6 Å, which ranks 0.31 J/m² behind: valence offset −0.44 eV, conduction offset +0.01 eV, dipole +0.85 eV and work of separation 1.41 J/m², with a bare ionisation energy of 7.11 eV for AlGaN₂ and Ga–O nearest across (its joined cell's furthest atom, of O, moved 0.56 Å)"], "bonding": "shortest distance across 1.80 Å (Al–O, the film's atom first); contacts within 1.17 times their covalent radii and 0.7 Å of both atoms' shortest: Al–O 3.4 per nm² at 1.80–1.85 Å, Al–S 2.3 per nm² at 2.41–2.49 Å, N–Sm 6.8 per nm² at 2.45–2.67 Å, Al–Sm 1.1 per nm² at 3.13 Å", "structure": {"cell_A": [[-1.946, 7.518, 0.0], [-11.676, 0.0, 0.0], [0.0, 0.0, 48.0]], "symbols": "O Sm S Sm O O Sm S Sm O O Sm S Sm O O Sm S Sm O O Sm S Sm O O Sm S Sm O O Sm S Sm O O Sm S Sm O O Sm S Sm O O Sm S Sm O O Sm S Sm O O Sm S Sm O O Sm S Sm O O Sm S Sm O O Sm S Sm O O Sm S Sm O O Sm S Sm O O Sm S Sm O Ga Ga N N Al Al N N Ga Ga N N Al Al N N Ga Ga N N Al Al N N Ga Ga N N Al Al N N Ga Ga N N Al Al N N Ga Ga N N Al Al N N Ga Ga N N Al Al N N Ga Ga N N Al Al N N Ga Ga N N Al Al N N Ga Ga N N Al Al N N Ga Ga N N Al Al N N Ga Ga N N Al Al N N Ga Ga N N Al Al N N Ga Ga N N Al Al N N Ga Ga N N Al Al N N Ga Ga N N Al Al N N Ga Ga N N Al Al N N Ga Ga N N Al Al N N", "substrate_atoms": 90, "positions_from_the_learned_potential_A": [[-3.89, 3.27, 6.77], [-5.84, 2.3, 7.31], [-5.84, 7.44, 7.31], [-3.89, 5.28, 7.7], [-5.84, 4.32, 8.37], [-5.84, 1.73, 9.47], [-3.89, 0.71, 10.12], [-3.89, 6.01, 10.35], [-5.84, 3.78, 10.51], [-3.89, 2.79, 11.17], [-3.89, 0.25, 12.32], [-3.89, 6.73, 13.05], [-5.84, 4.53, 13.21], [-3.89, 2.34, 13.37], [-5.84, 1.3, 14.1], [-3.89, 6.26, 15.33], [-5.84, 5.21, 16.07], [-3.89, 3.02, 16.22], [-5.84, 0.83, 16.38], [-5.84, 7.3, 17.11], [-5.83, 4.78, 18.28], [-3.91, 3.78, 18.97], [-5.88, 1.64, 19.12], [-5.81, 6.87, 19.31], [-3.88, 5.81, 19.99], [-3.81, 3.26, 21.16], [-5.97, 2.53, 21.86], [-7.82, 0.3, 22.17], [-3.62, 5.07, 22.29], [-5.76, 4.92, 22.58], [-11.68, 3.27, 6.77], [-1.95, 2.3, 7.31], [-1.94, 7.44, 7.31], [-11.68, 5.28, 7.7], [-1.95, 4.32, 8.37], [-1.94, 1.73, 9.47], [-11.68, 0.71, 10.12], [-11.68, 6.01, 10.35], [-1.94, 3.78, 10.51], [-11.67, 2.79, 11.17], [-11.68, 0.25, 12.32], [-11.68, 6.73, 13.05], [-1.95, 4.53, 13.21], [-11.68, 2.34, 13.37], [-1.95, 1.3, 14.1], [-11.68, 6.26, 15.33], [-1.95, 5.21, 16.07], [-11.68, 3.02, 16.22], [-1.95, 0.83, 16.38], [-1.95, 7.3, 17.11], [-1.93, 4.73, 18.27], [-11.64, 3.72, 18.97], [-1.92, 1.5, 19.11], [-1.93, 6.76, 19.27], [-11.64, 5.78, 19.99], [-11.55, 3.12, 21.1], [-1.97, 1.95, 21.8], [-4.18, 0.37, 22.03], [-11.6, 5.18, 22.19], [-1.56, 3.9, 22.88], [-7.78, 3.27, 6.77], [-9.73, 2.3, 7.31], [-9.73, 7.44, 7.31], [-7.78, 5.28, 7.7], [-9.73, 4.32, 8.37], [-9.73, 1.73, 9.47], [-7.78, 0.71, 10.12], [-7.79, 6.01, 10.35], [-9.73, 3.78, 10.51], [-7.78, 2.79, 11.17], [-7.78, 0.25, 12.32], [-7.78, 6.73, 13.05], [-9.73, 4.53, 13.21], [-7.78, 2.34, 13.37], [-9.73, 1.3, 14.1], [-7.78, 6.26, 15.33], [-9.73, 5.21, 16.07], [-7.78, 3.02, 16.22], [-9.73, 0.83, 16.38], [-9.73, 7.3, 17.11], [-9.75, 4.76, 18.25], [-7.79, 3.81, 18.92], [-9.72, 1.5, 19.14], [-9.78, 6.89, 19.25], [-7.82, 5.97, 19.82], [-7.79, 3.44, 21.1], [-9.71, 2.31, 21.93], [-1.95, 7.23, 22.07], [-7.79, 5.64, 22.01], [-9.59, 4.36, 22.78], [-7.68, 2.75, 41.06], [-6.11, 0.18, 41.06], [-9.18, 3.8, 41.23], [-7.78, 0.9, 41.23], [-9.31, 4.98, 39.79], [-6.21, 5.35, 39.79], [-10.97, 5.95, 39.77], [-7.9, 6.26, 39.78], [-7.5, 2.87, 38.18], [-8.03, 7.47, 38.18], [-9.22, 3.87, 38.2], [-7.84, 0.89, 38.2], [-9.33, 4.97, 36.66], [-6.21, 5.37, 36.65], [-10.98, 5.95, 36.66], [-7.91, 6.26, 36.66], [-7.5, 2.87, 35.11], [-8.03, 7.46, 35.11], [-9.23, 3.86, 35.11], [-7.84, 0.9, 35.11], [-9.34, 4.97, 33.56], [-6.21, 5.37, 33.56], [-11.0, 5.96, 33.56], [-7.91, 6.26, 33.56], [-7.5, 2.87, 32.01], [-8.03, 7.46, 32.01], [-9.23, 3.86, 32.01], [-7.84, 0.9, 32.01], [-9.34, 4.97, 30.47], [-6.21, 5.37, 30.47], [-11.0, 5.96, 30.47], [-7.91, 6.26, 30.47], [-7.5, 2.87, 28.92], [-8.05, 7.45, 28.92], [-9.24, 3.85, 28.94], [-7.84, 0.91, 28.92], [-9.34, 4.96, 27.41], [-6.22, 5.37, 27.36], [-11.0, 5.96, 27.41], [-7.92, 6.24, 27.39], [-7.56, 2.76, 25.82], [-8.0, 7.34, 25.75], [-9.24, 3.82, 25.88], [-7.8, 0.81, 25.83], [-9.43, 5.02, 24.45], [-6.25, 5.06, 24.36], [-11.04, 5.97, 24.37], [-7.86, 6.0, 24.35], [-3.14, 0.24, 41.06], [-3.51, 5.19, 41.06], [-4.64, 1.29, 41.23], [-5.19, 5.91, 41.23], [-4.77, 2.48, 39.79], [-1.67, 2.84, 39.79], [-6.43, 3.44, 39.77], [-3.36, 3.75, 39.78], [-2.96, 0.36, 38.18], [-3.49, 4.96, 38.18], [-4.68, 1.36, 38.2], [-5.25, 5.9, 38.2], [-4.79, 2.47, 36.66], [-1.66, 2.86, 36.65], [-6.44, 3.45, 36.66], [-3.37, 3.75, 36.66], [-2.96, 0.37, 35.11], [-3.49, 4.96, 35.11], [-4.69, 1.35, 35.11], [-5.24, 5.91, 35.11], [-4.8, 2.47, 33.56], [-1.67, 2.86, 33.56], [-6.46, 3.45, 33.56], [-3.37, 3.75, 33.56], [-2.96, 0.37, 32.01], [-3.49, 4.96, 32.01], [-4.69, 1.35, 32.01], [-5.24, 5.91, 32.01], [-4.8, 2.47, 30.47], [-1.67, 2.86, 30.47], [-6.46, 3.45, 30.47], [-3.37, 3.75, 30.47], [-2.96, 0.36, 28.9], [-3.51, 4.97, 28.94], [-4.69, 1.33, 28.95], [-5.25, 5.92, 28.91], [-4.79, 2.44, 27.45], [-1.67, 2.88, 27.4], [-6.44, 3.43, 27.34], [-3.38, 3.77, 27.39], [-2.9, 0.4, 25.69], [-3.53, 5.06, 25.88], [-4.67, 1.24, 25.92], [-5.26, 5.93, 25.76], [-4.84, 2.58, 24.74], [-1.85, 3.09, 24.47], [-6.49, 3.16, 24.28], [-3.58, 3.8, 24.42], [-12.22, 5.25, 41.06], [-10.65, 2.68, 41.06], [-2.04, 6.3, 41.23], [-12.32, 3.41, 41.23], [-2.18, 7.49, 39.79], [-8.81, 0.33, 39.79], [-1.89, 0.93, 39.77], [-10.5, 1.25, 39.78], [-12.04, 5.37, 38.18], [-10.63, 2.46, 38.18], [-2.09, 6.37, 38.2], [-12.39, 3.4, 38.2], [-2.2, 7.48, 36.66], [-8.8, 0.36, 36.65], [-1.9, 0.94, 36.66], [-10.5, 1.25, 36.66], [-12.04, 5.38, 35.11], [-10.63, 2.45, 35.11], [-2.1, 6.37, 35.11], [-12.38, 3.4, 35.11], [-2.2, 7.48, 33.56], [-8.8, 0.36, 33.56], [-1.92, 0.95, 33.56], [-10.51, 1.25, 33.56], [-12.04, 5.38, 32.01], [-10.63, 2.45, 32.01], [-2.1, 6.37, 32.01], [-12.38, 3.4, 32.01], [-2.2, 7.48, 30.47], [-8.8, 0.36, 30.47], [-1.92, 0.95, 30.47], [-10.51, 1.25, 30.47], [-12.05, 5.38, 28.93], [-10.63, 2.45, 28.92], [-2.11, 6.37, 28.9], [-12.38, 3.41, 28.93], [-0.27, 0.0, 27.37], [-8.8, 0.34, 27.38], [-1.92, 0.96, 27.35], [-10.51, 1.26, 27.35], [-12.09, 5.45, 25.85], [-10.64, 2.5, 25.8], [-2.14, 6.48, 25.73], [-12.39, 3.51, 25.88], [-0.19, 0.32, 24.32], [-8.84, 0.27, 24.37], [-1.81, 1.23, 24.25], [-10.34, 1.39, 24.22]], "relaxed_positions_A": [[-3.89, 3.27, 6.77], [-5.84, 2.3, 7.31], [-5.84, 7.44, 7.31], [-3.89, 5.28, 7.7], [-5.84, 4.32, 8.37], [-5.84, 1.73, 9.47], [-3.89, 0.71, 10.12], [-3.89, 6.01, 10.35], [-5.84, 3.78, 10.51], [-3.89, 2.79, 11.17], [-3.89, 0.25, 12.32], [-3.89, 6.73, 13.05], [-5.84, 4.53, 13.21], [-3.89, 2.34, 13.37], [-5.84, 1.3, 14.1], [-3.89, 6.26, 15.33], [-5.84, 5.21, 16.07], [-3.89, 3.02, 16.22], [-5.84, 0.83, 16.38], [-5.84, 7.3, 17.11], [-5.82, 4.77, 18.35], [-3.89, 3.73, 19.1], [-5.86, 1.58, 19.25], [-5.81, 6.87, 19.41], [-3.87, 5.78, 20.17], [-3.8, 3.23, 21.38], [-5.94, 2.46, 22.12], [-7.82, 0.19, 22.43], [-3.62, 5.09, 22.55], [-5.77, 4.83, 22.9], [-11.68, 3.27, 6.77], [-1.95, 2.3, 7.31], [-1.94, 7.44, 7.31], [-11.68, 5.28, 7.7], [-1.95, 4.32, 8.37], [-1.94, 1.73, 9.47], [-11.68, 0.71, 10.12], [-11.68, 6.01, 10.35], [-1.94, 3.78, 10.51], [-11.67, 2.79, 11.17], [-11.68, 0.25, 12.32], [-11.68, 6.73, 13.05], [-1.95, 4.53, 13.21], [-11.68, 2.34, 13.37], [-1.95, 1.3, 14.1], [-11.68, 6.26, 15.33], [-1.95, 5.21, 16.07], [-11.68, 3.02, 16.22], [-1.95, 0.83, 16.38], [-1.95, 7.3, 17.11], [-1.94, 4.74, 18.34], [-11.65, 3.68, 19.07], [-1.92, 1.49, 19.22], [-1.93, 6.79, 19.39], [-11.64, 5.77, 20.14], [-11.58, 3.11, 21.28], [-1.94, 1.91, 22.01], [-4.12, 0.26, 22.22], [-11.58, 5.18, 22.43], [-1.55, 3.86, 23.2], [-7.78, 3.27, 6.77], [-9.73, 2.3, 7.31], [-9.73, 7.44, 7.31], [-7.78, 5.28, 7.7], [-9.73, 4.32, 8.37], [-9.73, 1.73, 9.47], [-7.78, 0.71, 10.12], [-7.79, 6.01, 10.35], [-9.73, 3.78, 10.51], [-7.78, 2.79, 11.17], [-7.78, 0.25, 12.32], [-7.78, 6.73, 13.05], [-9.73, 4.53, 13.21], [-7.78, 2.34, 13.37], [-9.73, 1.3, 14.1], [-7.78, 6.26, 15.33], [-9.73, 5.21, 16.07], [-7.78, 3.02, 16.22], [-9.73, 0.83, 16.38], [-9.73, 7.3, 17.11], [-9.75, 4.76, 18.32], [-7.79, 3.74, 19.04], [-9.73, 1.5, 19.25], [-9.77, 6.88, 19.35], [-7.82, 5.9, 19.98], [-7.81, 3.36, 21.29], [-9.73, 2.2, 22.17], [-1.9, 7.27, 22.29], [-7.81, 5.57, 22.24], [-9.59, 4.25, 23.11], [-7.69, 2.68, 41.38], [-6.11, 0.11, 41.39], [-9.19, 3.73, 41.55], [-7.79, 0.83, 41.56], [-9.32, 4.91, 40.12], [-6.22, 5.28, 40.12], [-10.98, 5.88, 40.1], [-7.91, 6.19, 40.1], [-7.51, 2.8, 38.5], [-8.04, 7.4, 38.51], [-9.23, 3.8, 38.53], [-7.85, 0.82, 38.53], [-9.34, 4.9, 36.98], [-6.21, 5.3, 36.98], [-10.99, 5.88, 36.98], [-7.92, 6.19, 36.98], [-7.51, 2.8, 35.44], [-8.04, 7.39, 35.44], [-9.24, 3.79, 35.44], [-7.84, 0.83, 35.44], [-9.35, 4.9, 33.89], [-6.22, 5.3, 33.89], [-11.0, 5.89, 33.89], [-7.92, 6.19, 33.89], [-7.51, 2.8, 32.34], [-8.04, 7.39, 32.34], [-9.24, 3.79, 32.34], [-7.84, 0.83, 32.34], [-9.35, 4.9, 30.79], [-6.22, 5.3, 30.79], [-11.0, 5.89, 30.79], [-7.92, 6.19, 30.79], [-7.51, 2.81, 29.24], [-8.06, 7.39, 29.24], [-9.25, 3.78, 29.26], [-7.85, 0.84, 29.24], [-9.35, 4.9, 27.73], [-6.23, 5.3, 27.68], [-11.01, 5.89, 27.73], [-7.92, 6.17, 27.72], [-7.57, 2.7, 26.15], [-8.01, 7.27, 26.08], [-9.25, 3.76, 26.21], [-7.81, 0.75, 26.16], [-9.43, 4.95, 24.77], [-6.27, 4.99, 24.68], [-11.03, 5.91, 24.7], [-7.87, 5.94, 24.67], [-3.15, 0.17, 41.38], [-3.52, 5.12, 41.39], [-4.65, 1.22, 41.55], [-5.2, 5.84, 41.56], [-4.78, 2.41, 40.12], [-1.68, 2.77, 40.12], [-6.44, 3.37, 40.1], [-3.37, 3.68, 40.1], [-2.97, 0.29, 38.5], [-3.5, 4.89, 38.51], [-4.69, 1.29, 38.53], [-5.26, 5.83, 38.53], [-4.8, 2.4, 36.98], [-1.67, 2.79, 36.98], [-6.45, 3.38, 36.98], [-3.37, 3.68, 36.98], [-2.97, 0.3, 35.44], [-3.5, 4.89, 35.44], [-4.7, 1.28, 35.44], [-5.25, 5.84, 35.44], [-4.81, 2.4, 33.89], [-1.67, 2.79, 33.89], [-6.46, 3.38, 33.89], [-3.38, 3.68, 33.89], [-2.97, 0.3, 32.34], [-3.5, 4.89, 32.34], [-4.7, 1.28, 32.34], [-5.25, 5.84, 32.34], [-4.81, 2.4, 30.79], [-1.67, 2.79, 30.79], [-6.46, 3.38, 30.79], [-3.38, 3.68, 30.79], [-2.97, 0.29, 29.23], [-3.52, 4.9, 29.26], [-4.7, 1.26, 29.28], [-5.26, 5.85, 29.23], [-4.8, 2.37, 27.78], [-1.68, 2.81, 27.72], [-6.45, 3.36, 27.67], [-3.39, 3.7, 27.71], [-2.91, 0.33, 26.01], [-3.54, 4.98, 26.19], [-4.68, 1.17, 26.24], [-5.27, 5.86, 26.08], [-4.86, 2.51, 25.06], [-1.86, 3.01, 24.77], [-6.5, 3.09, 24.61], [-3.58, 3.72, 24.73], [-12.23, 5.18, 41.38], [-10.65, 2.61, 41.39], [-2.05, 6.23, 41.55], [-12.33, 3.34, 41.56], [-2.18, 7.42, 40.12], [-8.82, 0.26, 40.12], [-1.9, 0.86, 40.1], [-10.5, 1.18, 40.1], [-12.05, 5.3, 38.5], [-10.64, 2.39, 38.51], [-2.1, 6.3, 38.53], [-12.39, 3.33, 38.53], [-2.2, 7.41, 36.98], [-8.81, 0.29, 36.98], [-1.91, 0.87, 36.98], [-10.51, 1.18, 36.98], [-12.05, 5.31, 35.44], [-10.64, 2.38, 35.44], [-2.11, 6.3, 35.44], [-12.38, 3.33, 35.44], [-2.21, 7.41, 33.89], [-8.81, 0.29, 33.89], [-1.92, 0.88, 33.89], [-10.52, 1.18, 33.89], [-12.05, 5.31, 32.34], [-10.64, 2.38, 32.34], [-2.11, 6.3, 32.34], [-12.38, 3.33, 32.34], [-2.21, 7.41, 30.79], [-8.81, 0.29, 30.79], [-1.92, 0.88, 30.79], [-10.52, 1.18, 30.79], [-12.06, 5.31, 29.25], [-10.64, 2.38, 29.24], [-2.12, 6.3, 29.22], [-12.39, 3.34, 29.26], [-0.27, -0.07, 27.68], [-8.81, 0.27, 27.71], [-1.93, 0.89, 27.67], [-10.52, 1.19, 27.67], [-12.09, 5.38, 26.16], [-10.65, 2.43, 26.11], [-2.14, 6.4, 26.04], [-12.4, 3.44, 26.19], [-0.19, 0.26, 24.63], [-8.84, 0.21, 24.7], [-1.82, 1.15, 24.57], [-10.34, 1.32, 24.55]], "largest_force_eV_per_A": 0.064}, "run_times": ["structure search with the learned potential PET-MAD and D3 (234 atoms): 599 s on 16 vCPUs (AMD EPYC).", "r²SCAN+rVV10 potentials and edges of a bulk crystal in our DFT code, 2 runs (5 to 8 atoms): 5 to 7 s each on 16 vCPUs (AMD EPYC).", "HSE06 band edges of a bulk crystal in our DFT code (5 atoms): 22 s on 16 vCPUs (AMD EPYC).", "HSE06 band edges of a bulk crystal in our DFT code (8 atoms): 7 s on 16 vCPUs (AMD EPYC).", "r²SCAN+rVV10 relaxation of a slab in our DFT code, 5 runs (90 to 234 atoms): 120 to 1,669 s each on 16 vCPUs (Intel Xeon).", "r²SCAN+rVV10 single point of a slab in our DFT code, 5 runs (90 to 234 atoms): 106 to 453 s each on 16 vCPUs (Intel Xeon)."]}